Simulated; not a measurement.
{"material": "P6/mmm ThIr₅(10-10) on Pmc2₁ InGaN₂(010) [wurtzite (10-10)]", "family": "metals on semiconductors and insulators", "design": {"substrate": "InGaN2", "film": "ThIr5", "fit": 1}, "method": "One abrupt interface between two stoichiometric slabs in vacuum, at 0 K, with the film strained to the substrate. Indices are on the axes of each space group's standard setting. Each crystal was relaxed beforehand in r²SCAN+rVV10 in VASP. The learned potential PET-MAD ranked its faces and endings, and with D3 chose the arrangement, and but for magnetic metals and some other magnets set the film's thinning and inner displacements and each slab's far face, which DFT holds as they are. r²SCAN+rVV10 in our DFT code (PAW, 480 eV, dipole correction) relaxed up to 6 Å on each side of the interface, and the same atoms of each slab alone, for up to three pairs of endings. The values are those of the pair with the highest work of separation less the cost of its two cuts, which is the potential's less what the bare slabs gain in DFT. Band edges are those of the unstrained bulk crystals in HSE06, plus any spin–orbit shift from r²SCAN in VASP, lined up by the atoms' potentials in each slab's middle, and followed to the interface along any field there.", "check_against_measurements": {"summary": "The barriers were compared with published measurements on 249 pairs, whatever face was measured and with a pair's two barriers related by its measured gap, and were 0.45 eV off for electrons and 0.53 for holes (root mean square), with the largest misses on wide gaps. Their differences between two substrates under one metal beat predicting none, though for electrons only narrowly without the gaps of over 5 eV, but those between two metals on one substrate didn't: they were 0.44 eV off against 0.38, though 70% of those measured at 0.2 eV or more had the right sign. The works were compared with those of 62 pairs, mostly from liquid drops on ceramics or glass and then raised by 28% (the median by which the solid metals' calculated surface energies exceed their liquids' measured surface tensions), and were 0.76 J/m² too high on average, most of all on nitrides, SiC and diamond, and their differences were worse than predicting none (1.04 against 0.54 J/m²). The dipole is unchecked. Where two metals' barriers were calculated to differ by 0.65 eV or more, the measured difference was typically a third of that, so a ranking of metals is the calculation's, and may not hold in real contacts. The 25 electron barriers that were calculated at 0.6 eV or less, with 1.5 eV or more for holes, were 0.5 eV too low on average. About a fifth of the library was added after this comparison: most of its magnets, ordered alloys and semimetals, every crystal of over 24 atoms, and those with Pr, Nd or a noble gas. Eleven electron barriers with those metals, seven of them Cr's, were then 0.77 eV off, or 0.43 without Cr on BN, which was 2.2 eV too low. Three more were stopped unfinished.", "properties": {"electron barrier": {"bar": "missed, with an error in a change of substrate of 0.63 eV, against a bar of 0.40 and 1.31 for predicting no change", "least_change_taken_as_resolved": "0.65 eV"}, "hole barrier": {"bar": "missed, with an error in a change of substrate of 0.80 eV, against a bar of 0.40 and 1.71 for predicting no change", "least_change_taken_as_resolved": "0.8 eV"}}, "failed": {"a barrier's change between two metals on one substrate": "an error of 0.44 eV, against a bar of 0.40 and 0.38 for predicting no change", "work of separation": "an error in a change of 1.04 J/m², against a bar of 0.45 and 0.54 for predicting no change"}}, "known_limit": "Against measurements of liquid metals on crystals with a gap, this method's works of separation did worse than predicting no change. They are those of ideal, clean faces, and can be many times the measured ones, above all on diamond, SiC and nitrides.", "warnings": ["Under this face, InGaN₂'s ordered cell has planes with unlike shares of In and Ga, where a random alloy's are alike. So its bare levels and the values belong to this ordering and ending, and needn't be the alloy's.", "InGaN₂ is a small ordered cell, which stands for a crystal whose mixed atoms are usually disordered. Its gap and band edges may differ from a random one's by a few tenths of an eV.", "Nothing tests how far the two crystals would react in time, or whether this interface could be grown. Other faces, endings or oxygen contents can give very different values."], "caution": "Some of these results are doubtful; see the notes after them.", "substrate": {"formula": "InGaN2", "space_group": "Pmc2_1", "lattice_lengths_A": [3.341, 5.848, 5.45], "face": "(010)", "cells_in_the_ending": 1, "outer_planes_before_relaxing": "InN, GaN at 1.0 Å, GaN at 2.8 Å", "on_the_relaxed_bare_face": "each element's outermost atom lies at a depth of 0.0 Å for N, 0.2 Å for In and 0.8 Å for Ga", "hse06_gap_eV": 1.59, "r2scan_rvv10_gap_without_spin_orbit_coupling_eV": 0.82, "spin_orbit_coupling_included": true, "bare_ionisation_energy_eV": 5.82, "bare_electron_affinity_eV": 4.23}, "film": {"formula": "ThIr5", "space_group": "P6/mmm", "lattice_lengths_A": [5.281, 5.281, 4.333], "face": "(10-10)", "cells_in_the_ending": 1, "outer_planes_before_relaxing": "ThIr, Ir at 1.5 Å, Ir₂ at 2.3 Å", "on_the_relaxed_bare_face": "each element's outermost atom lies at a depth of 0.0 Å for Ir and 0.4 Å for Th", "note": "The lattice lengths are the unstrained crystal's, and the bare levels the strained film's.", "bare_work_function_eV": 3.47}, "fit": "3 cells of ThIr₅(10-10) on 4 of InGaN₂(010), with [1-210] along [001], in 72.8 Å² and 182 atoms; the film is strained by +3.2% and +2.8% in the plane and −3.0% along its normal", "values": {"electron_barrier_eV": 0.25, "hole_barrier_eV": 1.34, "work_of_separation_J_per_m2": 2.98, "shortest_distance_across_A": 2.29, "interface_dipole_eV": -1.01}, "standard_errors": {"electron_barrier_eV": 0.2, "hole_barrier_eV": 0.2, "interface_dipole_eV": 0.2}, "definitions": {"electron_barrier_eV": "The substrate's conduction edge less the Fermi level.", "hole_barrier_eV": "The Fermi level less the substrate's valence edge.", "work_of_separation_J_per_m2": "The energy to part the interface into two relaxed slabs, with the film still strained.", "shortest_distance_across_A": "The shortest distance between an atom of the substrate and one of the film.", "interface_dipole_eV": "How far joining raises the film's levels against the substrate's, from where a common vacuum level puts them.", "standard_errors": "Rough allowances for tied endings, a field in a slab, charge in r²SCAN's bands or a semimetal's gap on the k-mesh. They aren't statistical, and leave out the method's own error."}, "search": ["the learned potential PET-MAD, with D3's dispersion, relaxed 32 placings of 4 pairs of endings, and has a work of separation of 3.04 J/m² for this one", "InGaN₂ ends, before relaxing and in one cell of its face, in InN, GaN at 1.0 Å, GaN at 2.8 Å", "ThIr₅ ends, before relaxing and in one cell of its face, in ThIr, Ir at 1.5 Å, Ir₂ at 2.3 Å", "InGaN₂'s indices are on its ordered cell's axes, and its (010) is the (10-10) face of its parent wurtzite"], "other_endings": ["in the same DFT with InGaN₂ ending in GaN, InN at 1.0 Å, which ranks 0.24 J/m² behind: electron barrier −0.06 eV, hole barrier 1.65 eV, dipole −1.45 eV and work of separation 2.79 J/m², with a bare ionisation energy of 6.57 eV for InGaN₂ and Th–N nearest across (its joined cell's furthest atom, of Th, moved 0.33 Å; less sure, for charge in r²SCAN's own bands and a negative barrier)", "in the same DFT with ThIr₅ ending in Ir, Ir₂ at 0.8 Å, Ir at 1.5 Å, which ranks 0.39 J/m² behind: electron barrier 0.30 eV, hole barrier 1.30 eV, dipole +1.17 eV and work of separation 2.56 J/m², with a bare work function of 5.70 eV for ThIr₅ and Ir–N nearest across (its joined cell's furthest atom, of Ir, moved 0.31 Å; less sure, for charge in r²SCAN's own bands)"], "bonding": "shortest distance across 2.29 Å (Th–N, the film's atom first); contacts within 1.17 times their covalent radii and 0.7 Å of both atoms' shortest: Th–N 5.5 per nm² at 2.29–2.73 Å, Ir–In 6.9 per nm² at 2.56–2.92 Å", "structure": {"cell_A": [[0.0, 5.45, 0.0], [-13.365, 0.0, 0.0], [0.0, 0.0, 48.0]], "symbols": "In N Ga N N Ga N In In N Ga N N Ga N In In N Ga N N Ga N In In N Ga N N Ga N In In N Ga N N Ga N In In N Ga N N Ga N In In N Ga N N Ga N In In N Ga N N Ga N In In N Ga N N Ga N In In N Ga N N Ga N In In N Ga N N Ga N In In N Ga N N Ga N In In N Ga N N Ga N In In N Ga N N Ga N In In N Ga N N Ga N In In N Ga N N Ga N In Ir Ir Ir Ir Th Ir Ir Ir Ir Ir Th Ir Ir Ir Ir Ir Th Ir Ir Ir Ir Ir Th Ir Ir Ir Ir Ir Th Ir Ir Ir Ir Ir Th Ir Ir Ir Ir Ir Th Ir Ir Ir Ir Ir Th Ir Ir Ir Ir Ir Th Ir", "substrate_atoms": 128, "positions_from_the_learned_potential_A": [[-10.02, 5.25, 6.78], [-10.02, 3.22, 6.55], [-8.35, 2.71, 7.39], [-8.35, 0.78, 7.59], [-8.35, 3.5, 9.24], [-8.35, 5.43, 9.42], [-10.02, 0.57, 10.27], [-10.02, 2.74, 10.31], [-10.02, 5.45, 12.35], [-10.02, 3.28, 12.42], [-8.35, 2.72, 13.32], [-8.35, 0.77, 13.42], [-8.35, 3.5, 15.1], [-8.35, 5.44, 15.2], [-10.02, 0.55, 16.11], [-10.02, 2.72, 16.17], [-10.02, 5.45, 18.2], [-10.02, 3.28, 18.26], [-8.35, 2.72, 19.17], [-8.35, 0.77, 19.27], [-8.35, 3.5, 20.95], [-8.35, 5.44, 21.05], [-10.02, 0.55, 21.96], [-10.02, 2.72, 22.02], [-10.03, 0.02, 24.07], [-10.04, 3.29, 24.09], [-8.38, 2.72, 24.97], [-8.33, 0.78, 25.14], [-8.37, 3.51, 26.72], [-8.29, 5.44, 26.92], [-9.93, 0.61, 27.91], [-10.03, 2.89, 27.93], [-6.68, 5.25, 6.78], [-6.68, 3.22, 6.55], [-5.01, 2.71, 7.39], [-5.01, 0.78, 7.59], [-5.01, 3.5, 9.24], [-5.01, 5.43, 9.42], [-6.68, 0.57, 10.27], [-6.68, 2.74, 10.31], [-6.68, 5.45, 12.35], [-6.68, 3.28, 12.42], [-5.01, 2.72, 13.32], [-5.01, 0.77, 13.42], [-5.01, 3.5, 15.1], [-5.01, 5.44, 15.2], [-6.68, 0.55, 16.11], [-6.68, 2.72, 16.17], [-6.68, 5.45, 18.2], [-6.68, 3.28, 18.26], [-5.01, 2.72, 19.17], [-5.01, 0.77, 19.27], [-5.01, 3.5, 20.95], [-5.01, 5.44, 21.05], [-6.68, 0.55, 21.96], [-6.68, 2.72, 22.02], [-6.69, 5.43, 24.02], [-6.69, 3.27, 24.09], [-5.0, 2.7, 24.93], [-5.02, 0.76, 25.1], [-5.01, 3.48, 26.67], [-5.02, 5.39, 26.84], [-6.61, 0.42, 28.01], [-6.68, 2.67, 27.72], [-3.34, 5.25, 6.78], [-3.34, 3.22, 6.55], [-1.67, 2.71, 7.39], [-1.67, 0.78, 7.59], [-1.67, 3.5, 9.24], [-1.67, 5.43, 9.42], [-3.34, 0.57, 10.27], [-3.34, 2.74, 10.31], [-3.34, 5.45, 12.35], [-3.34, 3.28, 12.42], [-1.67, 2.72, 13.32], [-1.67, 0.77, 13.42], [-1.67, 3.5, 15.1], [-1.67, 5.44, 15.2], [-3.34, 0.55, 16.11], [-3.34, 2.72, 16.17], [-3.34, 5.45, 18.2], [-3.34, 3.28, 18.26], [-1.67, 2.72, 19.17], [-1.67, 0.77, 19.27], [-1.67, 3.5, 20.95], [-1.67, 5.44, 21.05], [-3.34, 0.55, 21.96], [-3.34, 2.72, 22.02], [-3.32, 5.45, 24.04], [-3.33, 3.28, 24.09], [-1.64, 2.75, 25.0], [-1.69, 0.81, 25.16], [-1.65, 3.57, 26.74], [-1.71, 0.06, 26.95], [-3.44, 0.52, 27.95], [-3.34, 2.79, 27.8], [-0.0, 5.25, 6.78], [-13.36, 3.22, 6.55], [-11.69, 2.71, 7.39], [-11.7, 0.78, 7.59], [-11.69, 3.5, 9.24], [-11.69, 5.43, 9.42], [-13.36, 0.57, 10.27], [-13.36, 2.74, 10.31], [0.0, 5.45, 12.35], [0.0, 3.28, 12.42], [-11.69, 2.72, 13.32], [-11.69, 0.77, 13.42], [-11.69, 3.5, 15.1], [-11.69, 5.44, 15.2], [0.0, 0.55, 16.11], [0.0, 2.72, 16.17], [0.0, 5.45, 18.2], [0.0, 3.28, 18.26], [-11.69, 2.72, 19.17], [-11.69, 0.77, 19.27], [-11.69, 3.5, 20.95], [-11.69, 5.44, 21.05], [0.0, 0.55, 21.96], [0.0, 2.72, 22.02], [-13.36, 0.03, 24.08], [-13.36, 3.31, 24.09], [-11.71, 2.77, 25.02], [-11.69, 0.83, 25.17], [-11.72, 3.61, 26.76], [-11.68, 0.09, 26.97], [-0.04, 0.65, 27.91], [-0.01, 2.96, 28.03], [-4.72, 0.77, 41.45], [-6.94, 2.03, 40.97], [-6.94, 4.97, 40.97], [-4.72, 3.5, 40.81], [-4.74, 0.77, 38.73], [-6.94, 3.51, 38.9], [-4.71, 3.5, 37.44], [-6.94, 4.87, 36.64], [-6.94, 2.14, 36.65], [-4.72, 0.79, 35.89], [-4.72, 3.4, 34.44], [-6.92, 0.9, 34.41], [-4.73, 0.54, 32.96], [-6.89, 1.92, 32.01], [-6.99, 4.58, 32.51], [-4.69, 3.41, 31.33], [-4.85, 0.59, 29.95], [-6.99, 3.63, 30.09], [-9.17, 0.77, 41.45], [-11.4, 2.03, 40.97], [-11.4, 4.97, 40.97], [-9.17, 3.5, 40.81], [-9.19, 0.77, 38.73], [-11.4, 3.51, 38.9], [-9.17, 3.5, 37.44], [-11.4, 4.87, 36.64], [-11.4, 2.14, 36.65], [-9.17, 0.79, 35.89], [-9.19, 3.47, 34.49], [-11.39, 0.82, 34.42], [-9.15, 0.69, 33.02], [-11.37, 1.8, 32.02], [-11.39, 4.55, 32.42], [-9.18, 3.22, 31.43], [-9.21, 0.43, 30.13], [-11.5, 3.45, 30.07], [-0.26, 0.77, 41.45], [-2.49, 2.03, 40.97], [-2.49, 4.97, 40.97], [-0.26, 3.5, 40.81], [-0.28, 0.77, 38.73], [-2.49, 3.51, 38.9], [-0.26, 3.5, 37.44], [-2.49, 4.87, 36.64], [-2.49, 2.14, 36.65], [-0.26, 0.79, 35.89], [-0.28, 3.48, 34.56], [-2.51, 0.85, 34.41], [-0.27, 0.7, 33.03], [-2.59, 1.84, 32.01], [-2.49, 4.57, 32.44], [-0.25, 3.14, 31.63], [-0.27, 0.39, 30.19], [-2.31, 3.49, 30.09]], "relaxed_positions_A": [[-10.02, 5.25, 6.78], [-10.02, 3.22, 6.55], [-8.35, 2.71, 7.39], [-8.35, 0.78, 7.59], [-8.35, 3.5, 9.24], [-8.35, 5.43, 9.42], [-10.02, 0.57, 10.27], [-10.02, 2.74, 10.31], [-10.02, 5.45, 12.35], [-10.02, 3.28, 12.42], [-8.35, 2.72, 13.32], [-8.35, 0.77, 13.42], [-8.35, 3.5, 15.1], [-8.35, 5.44, 15.2], [-10.02, 0.55, 16.11], [-10.02, 2.72, 16.17], [-10.02, 5.45, 18.2], [-10.02, 3.28, 18.26], [-8.35, 2.72, 19.17], [-8.35, 0.77, 19.27], [-8.35, 3.5, 20.95], [-8.35, 5.44, 21.05], [-10.02, 0.55, 21.96], [-10.02, 2.72, 22.02], [-10.03, 0.01, 24.06], [-10.03, 3.29, 24.1], [-8.38, 2.71, 24.99], [-8.34, 0.77, 25.15], [-8.4, 3.49, 26.76], [-8.3, 5.42, 26.92], [-9.95, 0.56, 27.94], [-10.09, 2.85, 27.94], [-6.68, 5.25, 6.78], [-6.68, 3.22, 6.55], [-5.01, 2.71, 7.39], [-5.01, 0.78, 7.59], [-5.01, 3.5, 9.24], [-5.01, 5.43, 9.42], [-6.68, 0.57, 10.27], [-6.68, 2.74, 10.31], [-6.68, 5.45, 12.35], [-6.68, 3.28, 12.42], [-5.01, 2.72, 13.32], [-5.01, 0.77, 13.42], [-5.01, 3.5, 15.1], [-5.01, 5.44, 15.2], [-6.68, 0.55, 16.11], [-6.68, 2.72, 16.17], [-6.68, 5.45, 18.2], [-6.68, 3.28, 18.26], [-5.01, 2.72, 19.17], [-5.01, 0.77, 19.27], [-5.01, 3.5, 20.95], [-5.01, 5.44, 21.05], [-6.68, 0.55, 21.96], [-6.68, 2.72, 22.02], [-6.69, 5.43, 24.03], [-6.69, 3.27, 24.11], [-4.99, 2.7, 24.97], [-5.02, 0.76, 25.1], [-4.96, 3.47, 26.73], [-5.03, 5.4, 26.84], [-6.63, 0.43, 27.97], [-6.68, 2.64, 27.69], [-3.34, 5.25, 6.78], [-3.34, 3.22, 6.55], [-1.67, 2.71, 7.39], [-1.67, 0.78, 7.59], [-1.67, 3.5, 9.24], [-1.67, 5.43, 9.42], [-3.34, 0.57, 10.27], [-3.34, 2.74, 10.31], [-3.34, 5.45, 12.35], [-3.34, 3.28, 12.42], [-1.67, 2.72, 13.32], [-1.67, 0.77, 13.42], [-1.67, 3.5, 15.1], [-1.67, 5.44, 15.2], [-3.34, 0.55, 16.11], [-3.34, 2.72, 16.17], [-3.34, 5.45, 18.2], [-3.34, 3.28, 18.26], [-1.67, 2.72, 19.17], [-1.67, 0.77, 19.27], [-1.67, 3.5, 20.95], [-1.67, 5.44, 21.05], [-3.34, 0.55, 21.96], [-3.34, 2.72, 22.02], [-3.32, 5.45, 24.04], [-3.33, 3.28, 24.09], [-1.66, 2.75, 25.01], [-1.69, 0.81, 25.15], [-1.65, 3.58, 26.73], [-1.72, 0.06, 26.94], [-3.45, 0.54, 27.94], [-3.3, 2.82, 27.92], [-0.0, 5.25, 6.78], [-13.36, 3.22, 6.55], [-11.69, 2.71, 7.39], [-11.7, 0.78, 7.59], [-11.69, 3.5, 9.24], [-11.69, 5.43, 9.42], [-13.36, 0.57, 10.27], [-13.36, 2.74, 10.31], [0.0, 5.45, 12.35], [0.0, 3.28, 12.42], [-11.69, 2.72, 13.32], [-11.69, 0.77, 13.42], [-11.69, 3.5, 15.1], [-11.69, 5.44, 15.2], [0.0, 0.55, 16.11], [0.0, 2.72, 16.17], [0.0, 5.45, 18.2], [0.0, 3.28, 18.26], [-11.69, 2.72, 19.17], [-11.69, 0.77, 19.27], [-11.69, 3.5, 20.95], [-11.69, 5.44, 21.05], [0.0, 0.55, 21.96], [0.0, 2.72, 22.02], [-13.36, 0.02, 24.08], [-13.37, 3.3, 24.09], [-11.71, 2.75, 25.01], [-11.68, 0.82, 25.15], [-11.73, 3.59, 26.74], [-11.67, 0.07, 26.95], [-0.02, 0.63, 27.87], [-0.01, 2.93, 28.0], [-4.56, 0.56, 41.58], [-6.78, 1.83, 41.1], [-6.78, 4.76, 41.11], [-4.56, 3.29, 40.94], [-4.58, 0.57, 38.86], [-6.78, 3.3, 39.04], [-4.55, 3.3, 37.57], [-6.78, 4.66, 36.77], [-6.78, 1.94, 36.78], [-4.56, 0.58, 36.03], [-4.57, 3.27, 34.53], [-6.76, 0.66, 34.53], [-4.58, 0.52, 33.02], [-6.77, 1.91, 32.26], [-6.79, 4.63, 32.39], [-4.53, 3.23, 31.33], [-4.76, 0.47, 29.96], [-6.79, 3.34, 30.15], [-9.01, 0.56, 41.58], [-11.24, 1.83, 41.1], [-11.24, 4.76, 41.11], [-9.01, 3.29, 40.94], [-9.03, 0.57, 38.86], [-11.24, 3.3, 39.04], [-9.01, 3.3, 37.57], [-11.24, 4.66, 36.77], [-11.24, 1.94, 36.78], [-9.01, 0.58, 36.03], [-9.0, 3.28, 34.55], [-11.26, 0.54, 34.51], [-8.98, 0.55, 33.1], [-11.13, 1.86, 32.26], [-11.14, 4.59, 32.33], [-9.02, 3.21, 31.38], [-9.05, 0.44, 30.12], [-11.53, 3.24, 30.14], [-0.1, 0.56, 41.58], [-2.33, 1.83, 41.1], [-2.33, 4.76, 41.11], [-0.1, 3.29, 40.94], [-0.12, 0.57, 38.86], [-2.33, 3.3, 39.04], [-0.1, 3.3, 37.57], [-2.33, 4.66, 36.77], [-2.33, 1.94, 36.78], [-0.1, 0.58, 36.03], [-0.13, 3.32, 34.78], [-2.31, 0.55, 34.5], [-0.09, 0.56, 32.9], [-2.44, 1.86, 32.25], [-2.42, 4.58, 32.32], [-0.08, 3.16, 32.06], [-0.16, 0.34, 30.13], [-1.96, 3.23, 30.15]], "largest_force_eV_per_A": 0.057}, "notes_on_the_results": {"warnings": ["The Fermi level has reached r²SCAN's own conduction band, whose carriers hold it back, so the barriers are less sure. The edges are read just behind the relaxed atoms."]}, "run_times": ["structure search with the learned potential PET-MAD and D3 (182 atoms): 449 s on 16 vCPUs (AMD EPYC).", "r²SCAN+rVV10 potentials and edges of a bulk crystal in our DFT code (8 atoms): 4 s on 16 vCPUs (AMD EPYC).", "HSE06 band edges of a bulk crystal in our DFT code (8 atoms): 22 s on 16 vCPUs (AMD EPYC).", "r²SCAN+rVV10 relaxation of a slab in our DFT code, 8 runs (54 to 182 atoms): 113 to 3,708 s each on 16 vCPUs (AMD EPYC, Intel Xeon).", "r²SCAN+rVV10 single point of a slab in our DFT code, 3 runs (182 atoms): 396 to 489 s each on 60 vCPUs (AMD EPYC, Intel Xeon).", "r²SCAN+rVV10 single point of a slab in our DFT code, 4 runs (54 to 128 atoms): 121 to 258 s each on 16 vCPUs (Intel Xeon)."]}